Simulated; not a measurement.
{"film": "amorphous In–Sn oxide (In:Sn = 5:1)", "defect": "an oxygen vacancy", "series": "Oxygen vacancies in amorphous In–Sn oxide (In:Sn = 5:1), from site to site", "method": "Plane-wave PAW DFT in our DFT code, at the one k-point (¼, ¼, ¼) and at the film's own fixed lattice. r²SCAN found the structures, with the middle of a smooth cutoff at 330 eV in the searches and then at 540 eV. HSE06, DD-PBE0 and HISS are single points at those structures, at 510 eV. DD-PBE0 has 1/ε∞ = 0.242 of exact exchange, by the film's calculated ε∞, and HISS is a double range-separated hybrid. An even number of electrons was relaxed without spin, and then tested for a lower magnetic state in r²SCAN, but in the hybrids only at saddles with a narrow gap. \"HSE06, relaxed\" is no single point, but has each structure converged again in HSE06. At each charge DFT relaxed starting structures about the site, and for a full shell that stayed there a learned potential proposed more. The lowest form at the site was taken, which needn't be the lowest in the cell. Where hops were searched, it then settled, step by step, into any lower minimum that it reaches with its electrons kept, either over less than 0.2 eV or, if that minimum is no hop away, by a way no higher than its lowest hop. Values are for the settled form unless they say otherwise. A vacancy lies at that O site of the perfect film which is left over when all O are matched to those by the least movement, so it can move while trapped electrons stay on some of the same metals. An ionised one often settles at another site, and its main level then includes that move. Annealing, which wasn't done, would let an ionised one find lower sites and the glass close up further about it, and so raise its levels. Where no other start held two electrons, some moved metals or an O by 1 to 3 Å to make room for them, and how fast such a form arises is unknown. A hop moves an O or H by over 1.5 Å to another site, or changes what an H is bonded to. It keeps any trapped electrons at every minimum and saddle on its way, and in r²SCAN has a barrier back of at least 0.15 eV. Its barrier is r²SCAN's highest saddle over the start, with no zero-point energy or correction for images. Where it has several, those within 0.1 eV of that one were tested too, and some lower ones, as where its prefactor is large. Its rate adds the waiting time over any of them that lengthens the wait by a quarter or more in some method. An untested one may still be the slowest. A rate is along that one way, and counts no time in any minimum but the start. A hop's end may fall further. A single hop may be undone, so these aren't the activation energies of diffusion. Climbing-image nudged elastic bands (NEBs) ran towards the likeliest neighbouring minima. A saddle was sought at each hump, and any that converged was relaxed down both sides, until saddles, or NEBs with no hump, joined the two ends, or a few rounds had run. The lowest hops found are given, with each sort of end in turn. Rates are from harmonic transition-state theory with quantum modes and no thermal expansion, times Skodje and Truhlar's tunnelling factor for a parabolic barrier. A prefactor is one saddle's rate divided by exp(−barrier/kT), so it includes the zero-point energy, which the barrier leaves out. Every method's rate has r²SCAN's prefactor, in which any other mode within 15 cm⁻¹ of zero counts as 15. The modes are the whole cell's, at the lower cutoff. Structures and charges are r²SCAN's. A metal counts as bonded to O and to H within 2.65 and 2.45 Å for In and 2.6 and 2.35 Å for Sn. A bond to O is broken or made if it passes that by 0.15 Å on both sides. Coordinates are in Å from the O, the vacant site, the H or the middle of two H.", "film's_making": "The film is modelled by 6 cubic and periodic cells of 155 atoms, with no surface and no hydrogen of their own. They're fully oxidised (In at +3, Sn at +4), so no cation dopes them, and they have no carriers. A learned potential cooled each from a melt, at 30 K/ps from 1,900 to 700 K, at no pressure. Its cations began mixed at random, and cells so small can't show whether they would separate. 3 more of this film's cells were dropped for beginning to crystallise. r²SCAN relaxed the cells to zero pressure, though a cube keeps a shear stress, mostly of 1 to 2 GPa, and aged them: it put a vacancy (neutral, and +2) or a proton at each O, or a hydride beside each metal atom, relaxed, undid that and relaxed again, and kept forms that were over 0.04 eV lower with no O–O or metal–metal bond. A wider search can still find lower ones. A sputtered or ALD film isn't made so, and its structure may differ.", "known_errors": "A random sample of defects was repeated, across some tens of amorphous oxides of In or Sn with various other cations. At the same structures, 55 r²SCAN barriers differed in VASP by 0.04 eV (root mean square; 5% of their mean). Against the RPA at the same structures, 227 barriers differed by 14% of their mean in r²SCAN, 8% in HSE06, 7% in DD-PBE0 and 18% in HISS (root mean squares). On average r²SCAN's were 7% lower, and HISS's 7% higher. The following tests are of the same methods in amorphous In–Ga–Zn oxides, and not in this film. At 34 sites r²SCAN's search was repeated with twice the effort and another seed. Of their 50 lowest barriers, 37 stayed within 0.05 eV. The rest moved by a median of 24%, and three several-fold, mostly as the defect began in another form. At the full cutoff and with opposite finite differences, 12 hops' r²SCAN prefactors moved by 0.08 of a decade (root mean square; 20%), but the harmonic approximation itself wasn't tested. Converged again in cells eight times as large, in r²SCAN at the lower cutoff, 61 barriers moved by 0.10 eV (root mean square; 12% of their mean), and most where the defect rearranges the film widely. Nine more had saddles whose filled level lay over r²SCAN's conduction edge or within 0.3 eV of it, and at least four of those ionised. Even with their electrons kept at the defect, the nine fell by 25% on average (17% in HSE06 at those structures), and two by over 75%. ", "lab_check": "Nothing that this method gives for defects in this film has been checked against measurements. Against six measured amorphous oxides with Sn or Mg, HSE06's gaps were on average 31% too narrow, and HISS's and DD-PBE0's 12 and 15% off (root mean squares). What follows is of the same method in oxides of In, Ga and Zn alone. We found no measured barrier or rate that is known to be this defect's, so these values are unchecked. Models of films' anneals and transistors' drift that were built on like calculations have missed their tests against measurements.", "cell": {"atoms": "In50 Sn10 O95", "side_Å": 12.69, "film's_density_g/cm³": 6.92}, "site": "cell 6, site 109 (In3), an O that was chosen at random, apart from its cell's others", "charges": [{"charge": "+2", "start": {"vacant_O_site_in_the_perfect_film,_which_isn't_the_chosen_one": {"its_metals_(and_how_many_O_each_has)": "In at 2.16 Å (6 O), In at 2.16 Å (5 O), In at 2.22 Å (6 O), In at 2.27 Å (6 O)", "Bader_charge_e": -1.29, "electron's_potential_energy_over_the_mean_at_O_eV": 0.03}}, "search": "21 relaxations at neighbouring places, 71 NEBs and 74 saddles", "hops": [{"hop": "the vacancy moves", "saddles_on_the_way": 1, "film's_change": {"furthest_move": "O by 1.80 Å", "move_over_0.5_Å": "4 O and 4 In", "bonds_broken": "4 In–O", "bonds_made": "5 In–O"}, "saddle": {"its_unstable_mode_moves_most": "O", "moving_O's_metals": "In at 2.04 Å (5 O), In at 2.06 Å (5 O)", "atoms_within_3.5_Å_of_the_moving_O_xyz": "O 0.00 0.00 0.00; In 1.79 -0.56 0.81; In -0.92 0.65 -1.72; O -2.40 1.62 -0.31; In -1.03 2.58 1.02; O -1.36 1.02 2.50; O 0.73 -0.03 -2.94; O 1.55 0.28 2.71; O 2.89 1.28 0.18; In -1.98 -1.01 2.30; O -1.30 -2.99 -0.96; In 2.52 1.06 -2.06; O 1.72 -2.88 -0.82", "imaginary_wavenumber_cm⁻¹": 81}, "end": {"metals_about_the_emptied_site": "In3"}, "end_over_the_start_eV": {"r²SCAN": -0.06, "HSE06": -0.12, "DD-PBE0": -0.11, "HISS": -0.22, "HSE06, relaxed": -0.14}, "barrier_eV": {"r²SCAN": 0.42, "HSE06": 0.36, "DD-PBE0": 0.37, "HISS": 0.3, "HSE06, relaxed": 0.32}, "barrier's_range_across_methods": {"eV": 0.12, "percent_of_their_mean": 34}, "zero-point_change_eV": 0.03, "rates": {"100 °C": {"prefactor_THz": 0.17, "log10_of_the_rate_per_second": {"r²SCAN": 5.5, "HSE06": 6.4, "DD-PBE0": 6.2, "HISS": 7.2, "HSE06, relaxed": 6.9}, "range_in_decades": 1.6}, "250 °C": {"prefactor_THz": 0.2, "log10_of_the_rate_per_second": {"r²SCAN": 7.2, "HSE06": 7.8, "DD-PBE0": 7.7, "HISS": 8.4, "HSE06, relaxed": 8.2}, "range_in_decades": 1.2}, "400 °C": {"prefactor_THz": 0.21, "log10_of_the_rate_per_second": {"r²SCAN": 8.2, "HSE06": 8.6, "DD-PBE0": 8.6, "HISS": 9.1, "HSE06, relaxed": 8.9}, "range_in_decades": 0.9}}}, {"hop": "the vacancy moves", "saddles_on_the_way": 2, "film's_change": {"furthest_move": "O by 2.97 Å", "move_over_0.5_Å": "18 O and 6 In", "bonds_broken": "11 In–O", "bonds_made": "18 In–O"}, "saddle": {"its_unstable_mode_moves_most": "O", "moving_O's_metals": "In at 2.01 Å (5 O), In at 2.03 Å (6 O), In at 2.40 Å (6 O), In at 2.64 Å (6 O)", "atoms_within_3.5_Å_of_the_moving_O_xyz": "O 0.00 0.00 0.00; In -1.85 0.70 -0.37; In 1.76 0.95 0.39; In -0.50 -0.56 2.28; O 0.99 -1.80 1.51; O -2.16 -1.09 1.03; In 0.95 -2.42 -0.48; O 2.42 -0.81 -0.72; O -1.07 2.26 -1.68; O 1.94 1.70 -1.65; O 1.01 0.93 2.81; In 1.94 -0.24 -2.70; O -1.01 3.01 1.10; O -0.99 -3.19 -0.85", "imaginary_wavenumber_cm⁻¹": 83}, "end": {"metals_about_the_emptied_site": "In3"}, "end_over_the_start_eV": {"r²SCAN": -0.42, "HSE06": -0.28, "DD-PBE0": -0.28, "HISS": -0.24, "HSE06, relaxed": -0.28}, "barrier_eV": {"r²SCAN": 0.97, "HSE06": 0.94, "DD-PBE0": 0.95, "HISS": 0.85, "HSE06, relaxed": 0.94}, "barrier's_range_across_methods": {"eV": 0.12, "percent_of_their_mean": 13}, "zero-point_change_eV": 0.02, "rates": {"100 °C": {"prefactor_THz": 0.48, "log10_of_the_rate_per_second": {"r²SCAN": -1.4, "HSE06": -1.1, "DD-PBE0": -1.2, "HISS": 0.2, "HSE06, relaxed": -1.1}, "range_in_decades": 1.6}, "250 °C": {"prefactor_THz": 0.57, "log10_of_the_rate_per_second": {"r²SCAN": 2.4, "HSE06": 2.7, "DD-PBE0": 2.6, "HISS": 3.6, "HSE06, relaxed": 2.7}, "range_in_decades": 1.2}, "400 °C": {"prefactor_THz": 0.62, "log10_of_the_rate_per_second": {"r²SCAN": 4.5, "HSE06": 4.7, "DD-PBE0": 4.7, "HISS": 5.4, "HSE06, relaxed": 4.7}, "range_in_decades": 0.9}}}, {"hop": "the vacancy moves", "saddles_on_the_way": 2, "film's_change": {"furthest_move": "O by 2.92 Å", "move_over_0.5_Å": "10 O and 6 In", "bonds_broken": "10 In–O", "bonds_made": "12 In–O"}, "saddle": {"its_unstable_mode_moves_most": "In", "moving_O's_metals": "In at 2.14 Å (5 O), In at 2.23 Å (6 O), In at 2.29 Å (6 O)", "atoms_within_3.5_Å_of_the_moving_O_xyz": "O 0.00 0.00 0.00; In -0.66 -1.67 -1.17; In 0.06 2.23 0.11; In -0.80 0.07 2.14; O 0.75 1.72 2.08; O -1.86 1.77 1.17; O -0.71 -2.77 0.58; In 2.89 -0.42 0.45; O 2.12 -0.61 2.41; O 1.88 2.52 -1.06; O -0.25 -1.21 -3.18", "imaginary_wavenumber_cm⁻¹": 82}, "end": {"metals_about_the_emptied_site": "In4"}, "end_over_the_start_eV": {"r²SCAN": -0.07, "HSE06": -0.11, "DD-PBE0": -0.1, "HISS": -0.23, "HSE06, relaxed": -0.12}, "barrier_eV": {"r²SCAN": 1.1, "HSE06": 1.2, "DD-PBE0": 1.2, "HISS": 1.23, "HSE06, relaxed": 1.2}, "barrier's_range_across_methods": {"eV": 0.13, "percent_of_their_mean": 11}, "zero-point_change_eV": 0.0, "rates": {"100 °C": {"prefactor_THz": 2.0, "log10_of_the_rate_per_second": {"r²SCAN": -2.6, "HSE06": -3.9, "DD-PBE0": -3.9, "HISS": -4.3, "HSE06, relaxed": -4.0}, "range_in_decades": 1.7}, "250 °C": {"prefactor_THz": 2.1, "log10_of_the_rate_per_second": {"r²SCAN": 1.7, "HSE06": 0.8, "DD-PBE0": 0.8, "HISS": 0.5, "HSE06, relaxed": 0.7}, "range_in_decades": 1.2}, "400 °C": {"prefactor_THz": 2.1, "log10_of_the_rate_per_second": {"r²SCAN": 4.1, "HSE06": 3.4, "DD-PBE0": 3.3, "HISS": 3.1, "HSE06, relaxed": 3.3}, "range_in_decades": 1.0}}}]}, {"charge": "0", "start": {"vacant_O_site_in_the_perfect_film": {"its_metals_(and_how_many_O_each_has)": "In at 2.10 Å (5 O), In at 2.10 Å (5 O), In at 2.15 Å (6 O)", "Bader_charge_e": -1.3, "electron's_potential_energy_over_the_mean_at_O_eV": 0.17}, "trapped_electrons": {"of_the_highest_filled_level": "In with 4 O has 19% (and gains 0.63 e), In with 4 O has 13% (and gains 0.39 e)", "closest_of_those_metals": "In–In at 3.15 Å, against 3.75 in the perfect film"}}, "search": "14 relaxations at neighbouring places, 8 NEBs and 7 saddles", "ionising": "It can give electrons to the conduction band. In r²SCAN the lowest such way found has its top 0.17 eV over the start. That is only an upper bound, and has no rate, since the band lies well over its true edge at this k-point.", "hops": "None with a converged saddle and its electrons trapped all the way was found within about 3.5 eV, which doesn't show that there is none.", "notes": ["The search went on past any minimum in which its electrons stayed on the same two metals, or in the same lone pair of a Sn, Sb or Ge, and counted that as its own site."]}], "note_on_the_runs": "A run of rough relaxations has up to four, with the time of all and the steps of the longest.", "run_times": ["rough r²SCAN relaxations of a search, in our DFT code, 11 runs (154 atoms): 65 to 1,779 s each on 4 vCPUs (AMD EPYC, Intel Xeon).", "rough r²SCAN bands, with their saddles and descents, in our DFT code, 79 runs (154 atoms): 158 to 9,470 s each on 4 vCPUs (AMD EPYC, Intel Xeon).", "r²SCAN saddle search and single point, in our DFT code, 3 runs (154 atoms): 283 to 397 s each on 8 vCPUs (AMD EPYC, Intel Xeon).", "single points in HSE06, DD-PBE0, HISS, with the search for lower states, in our DFT code, 6 runs (154 atoms): 35 to 54 s each on one H100.", "HSE06 saddle search and single point, in our DFT code, 3 runs (154 atoms): 26 to 31 s each on one H100.", "r²SCAN relaxation and single point, in our DFT code, 4 runs (154 atoms): 227 to 426 s each on 8 vCPUs (AMD EPYC, Intel Xeon).", "HSE06 relaxation and single point, in our DFT code, 3 runs (154 atoms): 20 to 26 s each on one H100.", "the whole cell's rough r²SCAN force constants, by finite differences, in our DFT code, 4 runs (154 atoms): 165 to 258 s each on one H100."]}